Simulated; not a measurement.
{"formula": "Ca2Pd6Sb3", "space_group": "P-62m", "property": "orbital make-up of the electronic states", "method": {"name": "r²SCAN, with Löwdin's projections of the states", "program": "our DFT code", "known_error": "In our tests on 61 crystals, our DFT code and VASP agreed within 0.05 eV on a centre and 1 point on a share nine times in ten, but another choice of orbitals often changes a share by 10 to 60% of itself, and typically moves a centre by 0.1 eV, or by 0.3 for an early metal's d and 0.7 for a metal's p."}, "notes": ["Our DFT code projects the states on free atoms' orbitals, made orthogonal by Löwdin's method, and our own script averages over energy, so counts and shares are approximate.", "A shell's centre is the mean energy of the middle 80% of its filled states, over all its element's atoms, and its marks are the means around their 10% and 90% points. Its count includes its share of the bonds, so a formally empty shell has one too.", "Energies are from the Fermi level, and states are counted down to −12 eV, or −17 for Sb 5s and Sb 5p. A shell may have gaps between its marks, so its centre is a mean and needn't be a level. Weight in a distant band can pull a mark far out, and the centre too.", "Densities of states are of both spins, and are converged to about 5%, except beside narrow peaks and in dips. Those at the Fermi level are averaged over about 0.1 eV, so beside a steep edge they take in its tail.", "The rest of the states lies in shells that aren't named, such as most elements' outer s, or in no orbital, as between the atoms. Most metals' empty p shells aren't projected on, so their neighbours' counts and shares take in part of that weight.", "The empty d shell of Ca is projected on for the shares, and not for the counts.", "The d shell of Ca is wide enough to take in part of the neighbours' states, so its weight at the Fermi level can be too high.", "These states are calculated without spin–orbit coupling, which would split Sb 5p."], "values": {"filled_shells": {"Pd 4d": {"electrons_per_atom": 9.4, "centre_eV": -2.94, "lower_mark_eV": -4.6, "upper_mark_eV": -1.4}, "Sb 5s": {"electrons_per_atom": 1.6, "centre_eV": -10.1, "lower_mark_eV": -10.9, "upper_mark_eV": -4.5}, "Sb 5p": {"electrons_per_atom": 3.7, "centre_eV": -3.59, "lower_mark_eV": -5.4, "upper_mark_eV": -0.6}}, "states_at_the_fermi_level_per_eV_per_atom": 0.27, "mean_states_per_eV_per_atom_in_ranges_from_the_fermi_level": {"−1.5 to 0 eV": 0.65, "−0.3 to 0 eV": 0.3, "0 to 0.3 eV": 0.32, "0 to 1.5 eV": 0.4}, "shares_at_the_fermi_level_percent": {"Pd 4d": 37, "Sb 5p": 27, "Ca 3d": 14, "Sb 5s": 3, "the rest": 19}, "states_at_the_fermi_level_per_eV_per_atom_of_its_element": {"Ca 3d": 0.2, "Pd 4d": 0.18, "Sb 5s": 0.032, "Sb 5p": 0.27}}, "structure": {"cell": {"a": 7.675, "c": 4.519}, "sites": [["Ca", "2c", "1/3", "2/3", 0], ["Pd", "3f", 0.2064, 0, 0], ["Pd", "3g", 0.7153, 0, 0.5], ["Sb", "3g", 0.3777, 0, 0.5]], "relaxed_in": "r²SCAN", "starting_structure": "a guess, made by putting other elements into a known structure and scaling its cell"}, "ground_state": {"method": "r²SCAN", "program": "our DFT code", "energy_above_hull_meV_per_atom": 67, "magnetic_order": "none"}, "notes_on_the_results": {"notes": ["Within 1.5 eV of the Fermi level the density of states, per eV and atom and averaged over about 0.1 eV, is highest (1.27) at −1.45 eV. Within 1.5 eV of the Fermi level it is lowest (0.21) at +1.45 eV."]}, "run_times": {"this_property": ["Our DFT code, r²SCAN single point with density of states, 2 runs (11 atoms, 288 k-points, 1,500-point k-mesh for the density of states): 33 to 35 s each on 16 vCPUs (AMD EPYC).", "Of these, the runs added for the analysis of the shells (methods run: r²SCAN) used 9.3 vCPU-minutes.", "Of these, the runs added for the analysis of the Fermi level (methods run: r²SCAN) used 8.8 vCPU-minutes.", "A calculation may also rest on runs that weren't added for it."]}}